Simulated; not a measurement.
{"formula": "LaYRh2Ge4", "space_group": "Immm", "property": "Bader charges", "method": {"name": "r²SCAN, with Bader's analysis of the density", "program": "our DFT code", "known_error": "In our tests on over 100 crystals, our DFT code's and VASP's mean charges of an element differed by 0.01 e in the median, and by about 0.3 e at most, in perchlorates, where our DFT code's match a calculation with all the electrons."}, "notes": ["Sites are numbered by element in the order of the structure's list, and are given only where an element's atoms differ by 0.05 e or more.", "A Bader charge is not an oxidation state: in a salt it's usually smaller, and in an alloy it also counts how the atoms share the space.", "Our own script averages the atoms' charges, and gives any maximum of the density on a bond between two like atoms of a non-metal or metalloid to those atoms.", "Electrons between the atoms, as in an electride, count as an atom's unless the density has a maximum there."], "values": {"mean_charges_e": {"La": 1.58, "Y": 1.69, "Rh": -0.97, "Ge": -0.33}, "charges_of_unlike_sites_e": {"Ge1": -0.22, "Ge2": -0.79, "Ge3": -0.16}, "mean_basin_volumes_Å3": {"La": 22.1, "Y": 14.7, "Rh": 20.2, "Ge": 19.8}}, "structure": {"cell": {"a": 4.356, "b": 8.926, "c": 16.108}, "sites": [["La", "4g", 0, 0.2384, 0], ["Y", "4i", 0, 0, 0.2068], ["Rh", "8l", 0, 0.2462, 0.3503], ["Ge", "4i", 0, 0, 0.4201], ["Ge", "4j", 0.5, 0, 0.0797], ["Ge", "8l", 0, 0.3471, 0.1993]], "relaxed_in": "r²SCAN", "starting_structure": "a guess, made by putting other elements into another crystal's structure, and relaxing or resizing it with learned potentials"}, "ground_state": {"method": "r²SCAN", "program": "our DFT code", "energy_above_hull_meV_per_atom": 0, "magnetic_order": "none"}, "run_times": {"this_property": ["Our DFT code, r²SCAN single point with Bader charges (16 atoms, 288 k-points): 22 s on 16 vCPUs (AMD EPYC)."]}}